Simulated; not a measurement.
{"formula": "FrMgSb", "space_group": "P4/nmm", "property": "effective masses", "method": {"name": "r²SCAN+rVV10 without spin–orbit coupling or phonons, as the bare bands' conductivity masses, averaged over each edge's carriers at 300 K", "program": "The DFT code and BoltzTraP2 26.3.1", "known_error": "In our tests against HSE06 with spin–orbit coupling, r²SCAN's mean masses were 8% off for the electrons of 12 semiconductors and 13% off for the holes of nine, which were mostly too light."}, "notes": ["A carrier's mass is the harmonic mean over directions.", "The distance to the next band is the least at one k-point, among the states within 0.1 eV of the edge.", "Spin–orbit coupling on its heavy atoms can change the masses markedly.", "Spin–orbit coupling splits a degenerate valence top, and can make the holes' density-of-states mass lighter.", "The remaining notes are on the crystal's structure and ground state.", "Nearly all the compounds of Fr from which the hull is built are copies of like elements' compounds, so a missing competing phase is likelier than usual.", "Without spin–orbit coupling, a narrow gap in r²SCAN+rVV10 of a compound of Sb, Te, Hg or Tl can be too wide as well as too narrow.", "With spin–orbit coupling a gap in r²SCAN+rVV10 is usually too narrow, so it needn't be nearer the real one than the gap without."], "structure": {"origin_choice": 2, "cell": {"a": 4.92, "c": 9.121}, "sites": [["Fr", "2c", 0.25, 0.25, 0.3605], ["Mg", "2a", 0.75, 0.25, 0], ["Sb", "2c", 0.25, 0.25, 0.8259]], "relaxed_in": "r²SCAN+rVV10", "starting_structure": "a guess, made by putting other elements into another crystal's structure, with its cell estimated from like compounds, by learned potentials and a fit to DFT's volumes"}, "values": {"electron_mass_mₑ": 0.33, "electron_masses_by_direction_mₑ": {"in the ab plane": 0.25, "along c": 1.1}, "electron_density_of_states_mass_mₑ": 0.39, "effective_density_of_conduction_states_at_300_K_per_cm3": 6.2e+18, "conduction_bottom_at": "Γ", "distance_to_the_next_conduction_band_eV": 0.31, "hole_mass_mₑ": 0.65, "hole_masses_by_direction_mₑ": {"in the ab plane": 0.46, "along c": 4.3}, "hole_density_of_states_mass_mₑ": 1.8, "effective_density_of_valence_states_at_300_K_per_cm3": 6e+19, "valence_top_at": "Z", "distance_to_the_next_valence_band_eV": 0.0}, "ground_state": {"method": "r²SCAN+rVV10", "program": "dft", "energy_above_hull_meV_per_atom": 0, "magnetic_order": "none"}, "notes_on_the_results": {"notes": ["Two bands meet at the valence top, to within 5 meV."]}, "run_times": {"this_property": ["r²SCAN+rVV10 single point with band energies, 2 runs (6 atoms, 75 k-points): 15 s (bands at 1 k-point) and 24 s (bands at 32 k-points) on 4 vCPUs (Intel Xeon).", "r²SCAN+rVV10 single point with band energies, 5 runs (6 atoms, 75 k-points): from 10 s (bands at 121 k-points) to 20 s (bands at 320 k-points) on 16 vCPUs (Intel Xeon), summing to 76 s.", "BoltzTraP2, band interpolation and Boltzmann transport (6 atoms, 4 bands, 602 irreducible k-points): 10 s on 4 vCPUs (AMD EPYC).", "Together these used 24 vCPU-minutes."]}}